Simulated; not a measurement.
{"reaction": "IrCl(CO)3 + CH3CH(CH3)OH → Ir(CH3CH(CH3)O)(CO)3 + HCl", "what": "Protolysis in the gas: the CH3CH(CH3)O of CH3CH(CH3)OH takes the place of Cl on Ir, and that leaves with its H.", "abbreviations": {"CH3CH(CH3)O": "isopropoxide"}, "about": "One reaction of two uncharged molecules in the gas. The first is a precursor for atomic layer or chemical vapour deposition, a fragment of one or the product of its earlier exchanges, and the other a co-reactant, etchant, by-product or radical that it may meet. Such reactions run where doses overlap, and are only analogues of those on a surface. The reaction was listed by rule, so the same pair may react faster in another way, and its molecules may never have been made. Each is taken as a monomer, though some, such as BH3 and many of Al's, dimerise. Formulas show which atoms are joined, and no multiple bonds.", "method": {"program": "PySCF 2.15.1, in Gaussian basis sets with density fitting. Elements beyond Kr have scalar-relativistic core potentials, and lighter ones no relativity.", "search": "The learned potential OrbMol-v2 searched each molecule's shapes, conformers and spins. It sought the path from random guesses with the bonds half made, and by drawing the free molecules together, and followed each saddle down on both sides. Isomers of one complex are taken to interconvert freely.", "structures": "The lowest few forms of each molecule and the lowest path's saddles were relaxed in ωB97X-D3(BJ), in def2-TZVP with def2-SVP on C and H. So were that path's intermediates, and the reactants' complex and the deepest one where the potential binds them by over 34 kJ/mol, in one whole spin. That functional also gave the harmonic vibrations (by finite differences), the dipoles, the Mayer bond orders and the Hirshfeld charges, whose free atoms are spherical, spin-restricted Hartree–Fock ones.", "energies": "Single points on those structures in def2-TZVPD, with no counterpoise correction. ωB97M-V is the main method, and each molecule has the spin that is lowest in it. Open shells are unrestricted, and so is a singlet saddle, pair's complex or molecule with a partly filled d shell, where ωB97X-D3(BJ) finds that lower. Those states were tested for stability only in that functional, from which the others start. The d⁰ molecules of Cr, Ru and Os were tested too, unless a doubt says otherwise, but are taken as open shells only where all four functionals prefer that by 8 kJ/mol or more, since exact exchange favours it. Other singlet molecules are restricted and untested. r²SCAN has no exact exchange, and usually puts barriers too low. Spin–orbit coupling is left out, but for the levels of free O, OH and halogen atoms, which are from separate first-order PBE0 runs in our DFT code.", "thermal_terms": "Ideal gases at 1 bar, of rigid rotors with unscaled harmonic vibrations, each in one conformer. The entropy of modes under about 100 cm⁻¹ is damped by Grimme's formula. All the methods share these terms.", "rates": "Transition-state theory from the free reactants over each saddle, with Eckart's tunnelling. That is in series with their meeting, as hard spheres 5 Å across, and with the products' parting, by detailed balance with such a meeting (or for a single product, with its falling apart at kT/h). They're forward rates, in the limit of high pressure, with any complex in a steady state. An error of 10 kJ/mol changes one eightfold at 300 °C. The shared entropies' error can be tenfold too, and isn't in the spread."}, "known_errors": ["Against measurements on small molecules, ωB97M-V missed three of our five marks. Its reaction enthalpies are off by 7 kJ/mol on average (8%) in 27 cases with no transition metal, which passed, and by 20 (24%) in 14 with one, which missed. Its 16 rates of abstraction are off threefold on average, which passed. Its 12 other rates are off twentyfold, and their changes between like cases by 106%, which missed. The worst are its only two of transition metals: Ti(NMe2)4 with NH3 is ten million times too slow, for no known reason, and Fe(CO)4 with H2, which changes spin, 20,000 times too fast. Its 20 activation energies are off by 7 kJ/mol (42%), which missed. In that order CCSD(T), which lacks that Ti case, is off by 6%, 16%, elevenfold, eightfold and 21%. Four more cases have no calculated rate. Nearly all the rates are of silanes and germanes, and none is of Mo, W, Ru, Rh or Ir, nor of an exchange between centres, a silylation, an addition to an oxo or a transfer of O.", "In 47 random cases with a rate, most of them small, a separate search from other random starts gave one over ten times higher in 1 (2%), by 300,000 times, and over ten times lower in 2.", "DFT refines only the potential's lowest saddle for a stage, unless that fails. "], "molecules": {"IrCl(CO)3": {"spin": "singlet", "reacting_bonds": ["Ir–Cl 2.33 Å, order 0.75"], "charges_e": ["Ir -0.00"], "dipole_D": 2.78, "symmetry_number": 2}, "CH3CH(CH3)OH": {"spin": "singlet", "reacting_bonds": ["H–O 0.96 Å, order 0.98"], "dipole_D": 1.7, "symmetry_number": 1}, "Ir(CH3CH(CH3)O)(CO)3": {"spin": "singlet", "reacting_bonds": ["Ir–O 1.97 Å, order 0.71"], "charges_e": ["Ir +0.04"], "dipole_D": 0.52, "symmetry_number": 1}, "HCl": {"spin": "singlet", "reacting_bonds": ["H–Cl 1.28 Å, order 0.99"], "dipole_D": 1.26, "symmetry_number": 1}}, "reaction_enthalpy_at_298_K_kJ_mol": {"ωB97M-V": 88.3, "PW6B95-D3(BJ)": 87.6, "PBE0-D3(BJ)": 88.7, "r²SCAN-D4": 76.3, "range": "12.4 kJ/mol, 15% of their mean size", "signs": "agree"}, "of_which_zero_point_kJ_mol": -11.6, "reaction_entropy_at_298_K_J_mol_K": -28.2, "ωB97M-V_reaction_free_energy_at_1_bar_kJ_mol": {"100 °C": 99.4, "200 °C": 102.9, "300 °C": 106.4, "400 °C": 109.9}, "paths": [{"whole_spin": "singlet", "tries": 72, "path": "The lowest found. A lower one may exist.", "stages": [{"no_barrier": "On the potential the free products can fall together into the reactants' complex with no barrier. ωB97X-D3(BJ) single points at 22 places on that approach, from +2 to -135 kJ/mol over those molecules in their lowest spins, show none over 4 kJ/mol, though one between two of them wouldn't show, and that functional and basis tend to bind more than ωB97M-V does."}], "lowest_complexes_found": [{"what": "an intermediate that of the reacting bonds has only the old H–O and the new Ir–O, off the path that was found", "enthalpy_over_the_free_reactants_at_298_K_kJ_mol": {"ωB97M-V": 43.9, "PW6B95-D3(BJ)": 46.1, "PBE0-D3(BJ)": 35.4, "r²SCAN-D4": 25.3, "range": "20.8 kJ/mol, 55% of their mean size", "signs": "agree"}, "entropy_at_298_K_J_mol_K": -172.7, "parting": ["Ir–Cl 3.58 Å, order 0.03", "H–O 1.03 Å, order 0.73"], "forming": ["Ir–O 2.08 Å, order 0.43", "H–Cl 1.80 Å, order 0.33"], "charge_on_the_first_reactants_atoms_e": -0.12}]}], "rates": {"no_saddle": "The methods enter only by the reaction's free energy, so their agreement says nothing of the rate's error.", "°C": [100, 200, 300, 400], "log10_rate_constant_cm3_per_molecule_and_s": {"ωB97M-V": [-23.3, -20.7, -19.0, -17.8], "PW6B95-D3(BJ)": [-23.2, -20.6, -19.0, -17.8], "PBE0-D3(BJ)": [-23.4, -20.8, -19.1, -17.8], "r²SCAN-D4": [-21.6, -19.4, -17.9, -16.9], "range": [1.8, 1.4, 1.2, 0.9]}, "ωB97M-V_log10_chance_per_collision": [-13.8, -11.3, -9.6, -8.4], "ωB97M-V_limited_at_300_°C_by": "the products' parting, so this is only a ceiling, and the need to line up can make the real rate far lower"}, "run_times": ["search over shapes, conformers and spins, with the learned potential OrbMol-v2, 4 runs (2 to 18 atoms): 10 to 136 s each on 4 vCPUs (AMD EPYC).", "ωB97X-D3(BJ) relaxations and vibrations, and single points in four functionals, in PySCF (8 atoms): 3,676 s on 16 vCPUs (Intel Xeon).", "ωB97X-D3(BJ) relaxations and vibrations, and single points in four functionals, in PySCF, 2 runs (2 to 12 atoms): 8 to 201 s each on 4 vCPUs (AMD EPYC).", "ωB97X-D3(BJ) relaxations and vibrations, and single points in four functionals, in PySCF (18 atoms): 1,590 s on 8 vCPUs (AMD EPYC).", "search for a reaction's path, with the learned potential OrbMol-v2 (20 atoms): 764 s on 16 vCPUs (AMD EPYC).", "ωB97X-D3(BJ) single points along a path, in PySCF (20 atoms): 1,000 s on 16 vCPUs (AMD EPYC).", "ωB97X-D3(BJ) relaxation of a complex, its vibrations, and single points in four functionals, in PySCF (20 atoms): 2,206 s on 16 vCPUs (AMD EPYC)."]}